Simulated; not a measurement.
{"formula": "Y(CO3)F", "space_group": "P-62m", "property": "elastic stiffness", "method": {"name": "r²SCAN, from the stresses under small strains with the atoms relaxed, at 0 K", "program": "dft", "known_error": "In our tests of r²SCAN on semiconductors and insulators without moments, the bulk modulus was typically 6% from the measured one (167 crystals), and the shear modulus 4%, mostly too high (57)."}, "notes": ["The remaining notes are on the crystal's structure and ground state.", "The gap in r²SCAN is typically 20 to 30% too narrow, by our tests."], "caution": "Some of these results are doubtful; see the notes after them.", "values": {"bulk_modulus_GPa": null, "shear_modulus_GPa": null, "young_modulus_GPa": null, "poisson_ratio": null, "elastically_stable": null, "elastic_constants_GPa": null, "density_g_per_cm3": 4.3}, "structure": {"cell": {"a": 6.873, "c": 4.757}, "sites": [["Y", "3f", 0.3229, 0, 0], ["C", "3g", 0.6036, 0, 0.5], ["O", "3g", 0.4162, 0, 0.5], ["O", "6i", 0.6916, 0, 0.2641], ["F", "1a", 0, 0, 0], ["F", "2c", "1/3", "2/3", 0]], "relaxed_in": "r²SCAN", "starting_structure": "a guess, made by putting other elements into another crystal's structure, and relaxing or resizing it with learned potentials"}, "ground_state": {"method": "r²SCAN", "program": "dft", "energy_above_hull_meV_per_atom": 44, "magnetic_order": "none"}, "notes_on_the_results": {"notes": ["A strain of about 1% moves atoms by up to 0.18 Å, too far for the stresses to be taken as linear in it, so there are no reliable elastic constants. The crystal is very soft along that motion, or unstable. Atoms of the site O2, counting that element's sites in the structure's order, move furthest, one of them roughly along [101], under the strain ε₁ = +0.3%, ε₂ = +0.7%, ε₄ = +0.8%, ε₅ = −1.3%, ε₆ = +0.9% (x along a and y in the plane of a and b).", "A linear fit to the stresses all the same gives, in GPa, C₁₁ = 172, C₁₂ = 115, C₁₃ = 68.2, C₃₃ = 329, C₄₄ = 31.7 (atoms relaxed under strains of about 1%, x along a and y in the plane of a and b). Hill's mean of those gives a bulk modulus of 128 GPa and a shear modulus of 40.7 GPa. These numbers may be far off, and don't count as results.", "The remaining notes are on the crystal's structure and ground state.", "The crystal lies 44 meV per atom above another structure of this formula, one from our own calculations in space group P-62c."]}, "run_times": {"this_property": ["r²SCAN relaxation in a fixed cell for the elastic constants, 4 runs (18 atoms, 150 k-points): from 14 s (6 steps) to 27 s (8 steps) on 16 vCPUs, summing to 82 s."]}}